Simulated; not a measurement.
{"formula": "Sb16Se3", "space_group": "R-3m", "property": "Bader charges", "method": {"name": "r²SCAN+rVV10, with Bader's analysis of the density", "program": "our DFT code", "known_error": "In our tests on over 100 crystals, our DFT code's and VASP's mean charges of an element differed by 0.01 e in the median, and by about 0.3 e at most, in perchlorates, where our DFT code's match a calculation with all the electrons."}, "notes": ["Sites are numbered by element in the order of the structure's list, and are given only where an element's atoms differ by 0.05 e or more.", "A Bader charge is not an oxidation state: in a salt it's usually smaller, and in an alloy it also counts how the atoms share the space.", "Our own script averages the atoms' charges, and gives any maximum of the density on a bond between two like atoms of a non-metal or metalloid to those atoms.", "Electrons between the atoms, as in an electride, count as an atom's unless the density has a maximum there.", "The values leave out spin–orbit coupling."], "caution": "The crystal's structure or ground state is in some doubt; see the notes after the results.", "structure": {"cell": {"a": 4.266, "c": 107.559}, "sites": [["Sb", "6c", 0, 0, 0.0515], ["Sb", "6c", 0, 0, 0.1021], ["Sb", "6c", 0, 0, 0.1595], ["Sb", "6c", 0, 0, 0.2096], ["Sb", "6c", 0, 0, 0.2675], ["Sb", "6c", 0, 0, 0.3173], ["Sb", "6c", 0, 0, 0.4211], ["Sb", "6c", 0, 0, 0.4713], ["Se", "3a", 0, 0, 0], ["Se", "6c", 0, 0, 0.3628]], "relaxed_in": "r²SCAN+rVV10", "starting_structure": "a guess, made by putting other elements into another crystal's structure, and relaxing or resizing it with learned potentials"}, "values": {"mean_charges_e": {"Sb": 0.13, "Se": -0.68}, "charges_of_unlike_sites_e": {"Sb1": 0.14, "Sb2": -0.02, "Sb3": 0.0, "Sb4": 0.01, "Sb5": -0.04, "Sb6": 0.9, "Sb7": 0.02, "Sb8": -0.01, "Se1": -0.74, "Se2": -0.65}, "mean_basin_volumes_Å3": {"Sb": 29.9, "Se": 29.2}}, "ground_state": {"method": "r²SCAN+rVV10", "program": "our DFT code", "energy_above_hull_meV_per_atom": 13, "magnetic_order": "none"}, "notes_on_the_results": {"notes": ["The remaining notes are on the crystal's structure and ground state.", "The ground state's bands, in r²SCAN+rVV10, touch or overlap only slightly, and that functional can close a real gap."]}, "run_times": {"this_property": ["Our DFT code, r²SCAN+rVV10 single point with Bader charges (19 atoms, 169 k-points): 33 s on 16 vCPUs (AMD EPYC)."]}}